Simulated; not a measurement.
{"formula": "Rh3PtZn4", "space_group": "R-3m", "property": "Bader charges", "method": {"name": "r²SCAN, with Bader's analysis of the density", "program": "our DFT code", "known_error": "In our tests on over 100 crystals, our DFT code's and VASP's mean charges of an element differed by 0.01 e in the median, and by about 0.3 e at most, in perchlorates, where our DFT code's match a calculation with all the electrons."}, "notes": ["Sites are numbered by element in the order of the structure's list, and are given only where an element's atoms differ by 0.05 e or more.", "A Bader charge is not an oxidation state: in a salt it's usually smaller, and in an alloy it also counts how the atoms share the space.", "Our own script averages the atoms' charges, and gives any maximum of the density on a bond between two like atoms of a non-metal or metalloid to those atoms.", "Electrons between the atoms, as in an electride, count as an atom's unless the density has a maximum there.", "The values leave out spin–orbit coupling."], "structure": {"cell": {"a": 4.237, "c": 20.781}, "sites": [["Rh", "3a", 0, 0, 0], ["Rh", "6c", 0, 0, 0.2493], ["Pt", "3b", 0, 0, 0.5], ["Zn", "6c", 0, 0, 0.1237], ["Zn", "6c", 0, 0, 0.3738]], "relaxed_in": "r²SCAN", "starting_structure": "a guess, made by putting other elements into another crystal's structure, and relaxing or resizing it with learned potentials"}, "values": {"mean_charges_e": {"Rh": -0.44, "Pt": -0.79, "Zn": 0.53}, "charges_of_unlike_sites_e": {"Rh1": -0.49, "Rh2": -0.41}, "mean_basin_volumes_Å3": {"Rh": 16.1, "Pt": 18.3, "Zn": 10.3}}, "ground_state": {"method": "r²SCAN", "program": "our DFT code", "energy_above_hull_meV_per_atom": 0, "magnetic_order": "none"}, "run_times": {"this_property": ["Our DFT code, r²SCAN single point with Bader charges (8 atoms, 864 k-points): 26 s on 4 vCPUs (AMD EPYC)."]}}